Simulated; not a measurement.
{"series": "Reactions of ReCl5 in the gas: insertion at Re–Cl", "what_changes": "the other molecule", "about": "These values are gathered from the members' own records, and the series may have further members that aren't given here. A pair of members is compared in the methods that have both. The methods disagree on it if two put it in opposite orders, each by more than any stated margin, and it's otherwise too close to tell if one is within that margin. Signs are counted likewise. A percentage is null where the mean size is within the margin. Agreement between methods doesn't show that they're right.", "quantities": [{"quantity": "the reaction's enthalpy at 298 K, in kJ/mol", "methods_and_checks": ["Single points in def2-TZVPD in PySCF, on ωB97X-D3(BJ) structures (or in a few cases ωB97X-V's) that the learned potential OrbMol-v2 proposed, with harmonic thermal terms. Each is one reaction of free molecules in the gas, which was listed by rule, and the pair may react faster in another way. Against measurements on small molecules, ωB97M-V missed three of our five marks. Its reaction enthalpies are off by 7 kJ/mol on average (8%) in 27 cases with no transition metal, which passed, and by 20 (24%) in 14 with one, which missed. Its 16 rates of abstraction are off threefold on average, which passed. Its 12 other rates are off twentyfold, and their changes between like cases by 106%, which missed. The worst are its only two of transition metals: Ti(NMe2)4 with NH3 is ten million times too slow, for no known reason, and Fe(CO)4 with H2, which changes spin, 20,000 times too fast. Its 20 activation energies are off by 7 kJ/mol (42%), which missed. In that order CCSD(T), which lacks that Ti case, is off by 6%, 16%, elevenfold, eightfold and 21%. Four more cases have no calculated rate. Nearly all the rates are of silanes and germanes, and none is of Mo, W, Ru, Rh or Ir, nor of an exchange between centres, a silylation, an addition to an oxo or a transfer of O."], "members": [{"member": "ReCl5 + SiCl2 → Re(SiCl3)Cl4 (ReCl5 as a triplet) (Re(SiCl3)Cl4 as a triplet)", "note": "Its own record has doubts.", "ωB97M-V": -182.5, "PW6B95-D3(BJ)": -187.4, "PBE0-D3(BJ)": -195.3, "r²SCAN-D4": -188.9}, {"member": "ReCl5 + SiF2 → Re(SiClF2)Cl4 (ReCl5 as a triplet) (Re(SiClF2)Cl4 as a triplet)", "note": "Its own record has doubts.", "ωB97M-V": -189.6, "PW6B95-D3(BJ)": -196.9, "PBE0-D3(BJ)": -207.2, "r²SCAN-D4": -215.1}, {"member": "ReCl5 + SiH2 → Re(SiH2Cl)Cl4 (ReCl5 as a triplet) (Re(SiH2Cl)Cl4 as a triplet)", "note": "Its own record has doubts.", "ωB97M-V": -285.2, "PW6B95-D3(BJ)": -290.6, "PBE0-D3(BJ)": -295.6, "r²SCAN-D4": -290.6}], "agreement": {"margin": 4.0, "all methods": {"on_each_member's_sign": {"agree": 3, "disagree": 0}, "on_each_pair's_order": {"agree": 3, "disagree": 0}}, "PW6B95-D3(BJ) against ωB97M-V": {"on_each_member's_sign": {"agree": 3, "disagree": 0}, "on_each_pair's_order": {"agree": 3, "disagree": 0}, "mean_difference": -5.87, "mean_absolute_difference_as_percent_of_the_mean_size": 2.7, "mean_absolute_difference_in_changes_between_members_as_percent_of_their_mean_size": 2.3}, "PBE0-D3(BJ) against ωB97M-V": {"on_each_member's_sign": {"agree": 3, "disagree": 0}, "on_each_pair's_order": {"agree": 3, "disagree": 0}, "mean_difference": -13.6, "mean_absolute_difference_as_percent_of_the_mean_size": 6.2, "mean_absolute_difference_in_changes_between_members_as_percent_of_their_mean_size": 7.0}, "r²SCAN-D4 against ωB97M-V": {"on_each_member's_sign": {"agree": 3, "disagree": 0}, "on_each_pair's_order": {"agree": 3, "disagree": 0}, "mean_difference": -12.4, "mean_absolute_difference_as_percent_of_the_mean_size": 5.7, "mean_absolute_difference_in_changes_between_members_as_percent_of_their_mean_size": 19.6}}}]}